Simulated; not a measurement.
{"title": "Ordered monolayers of R–NH₂ (R = butyl) on bare Cu(100)", "method": "Plane-wave PAW DFT in VASP 6.6.1, at 0 K with no vibrations. rev-vdW-DF2 relaxed the structures, and r²SCAN+rVV10, optB88-vdW and BEEF-vdW are single points on those. The three vdW-DFs use VASP's recommended PAW datasets at 500 eV, and r²SCAN+rVV10 harder ones at 600 eV. The single points have real-space projectors, a dipole correction and on a metal a finer mesh of k-points than the relaxations. Smearing is Gaussian, of 0.15 eV on a metal and otherwise 0.03, and energies are extrapolated to none. At each density, rigid molecules with extended chains were packed from random starts, the learned potential PET-MAD-S with D3 relaxed and varied the best of those, and DFT relaxed the lowest few. The free molecule is the lowest of up to four conformers, with its chain extended. Where a layer seemed to lie too high it had a further start, which was built from a like layer with another tail or on a like face, or came from a longer search on the potential.", "known_errors": "This kind of calculation missed our marks against measured monolayers, each of which was compared at its measured density, or else at the one with the lowest energy per molecule. For 33 layers the change of work function was off by 0.5 to 0.6 eV (69 to 87%, by the functional), mostly too negative, which is about as poor as guessing one value. Only 8 of those were measured from a clean face, and there rev-vdW-DF2 was off by 0.4 eV (56%). The tilts of 22 were off by 23° (109%), mostly too large. The thicknesses of 13 were off by 18%, and the densities of 18 by 19%, both mostly too small. The energies are unchecked. A second, harder search of 55 random layers found a packing over 0.1 eV lower for 3 of them, by up to 0.3 eV (16%). It moved their changes of work function, which depend strongly on the packing, by about 0.14 eV (12%) on average, and by up to 1.6 eV. Finer k-points moved 16 layers' energies by at most 0.02 eV (0.3% on average). The layer is a perfect crystal with at most three molecules in its cell, on a flat face. So small a cell can space the heads unevenly, which overstates a layer's crowding. A real layer has disordered chains, domains and pinholes, and may rebuild the face, as thiolates do on Cu, Ag and Au by binding adatoms. The search started from the stated form of the head, with acidic protons free to move, so another form may be lower. No barrier to forming the layer, or to its falling apart, was calculated. The energies leave out the entropy that a gas loses on binding, and any solvent, so they don't by themselves say which density forms. ", "face": {"name": "bare Cu(100)", "made": "The slab was cut from the bulk crystal, with 4 atomic layers. The lowest 2 are held at the bulk's places. It keeps the lattice constants of r²SCAN+rVV10, and was relaxed again in each layer's own cell."}, "molecule": {"formula": "C₄H₁₁N", "smiles": "NCCCC", "R": "butyl"}, "equation": "R–NH₂ → RNH₂*", "notation": "* marks what is on the face, and a negative energy is downhill from the clean face and the gas. A tilt is from the face's normal, and the thickness runs from the clean face's highest atom to each molecule's highest, both other than H, and is averaged over the cell's molecules. The change of work function is that of the vacuum level over the face, against that under the slab.", "layers": [{"molecules_per_nm²": 5.26, "area_per_molecule_Å²": 19.0, "molecules_in_the_cell": 2, "k_points": "6×8", "energy_of_the_equation_per_molecule_eV": {"rev-vdW-DF2": -0.91, "r²SCAN+rVV10": -1.02, "optB88-vdW": -1.08, "BEEF-vdW": -0.58}, "energy_per_area_in_rev-vdW-DF2_eV_per_nm²": -4.8, "change_of_work_function_eV": {"rev-vdW-DF2": -2.13, "r²SCAN+rVV10": -2.17, "optB88-vdW": -2.14, "BEEF-vdW": -2.05}, "work_function_of_the_clean_slab_eV": {"rev-vdW-DF2": 4.81, "r²SCAN+rVV10": 4.67, "optB88-vdW": 4.83, "BEEF-vdW": 4.74}, "tilt_of_each_tail_degrees": [24, 10], "thickness_Å": 7.0, "gauche_bonds_within_the_cell's_tails": 0, "each_molecule's_bonds_to_the_face_Å": ["none", "N–Cu 2.08"], "packings_relaxed_with_the_potential": 78, "DFT's_other_packings_above_it_eV_per_molecule": [0.08, 0.09, 0.09], "notes_on_the_results": {"doubts": ["Not every molecule has a bond to the face, going by distances."]}}, {"molecules_per_nm²": 4.51, "area_per_molecule_Å²": 22.2, "molecules_in_the_cell": 2, "k_points": "5×7", "energy_of_the_equation_per_molecule_eV": {"rev-vdW-DF2": -0.93, "r²SCAN+rVV10": -1.02, "optB88-vdW": -1.09, "BEEF-vdW": -0.68}, "energy_per_area_in_rev-vdW-DF2_eV_per_nm²": -4.2, "change_of_work_function_eV": {"rev-vdW-DF2": -1.8, "r²SCAN+rVV10": -1.84, "optB88-vdW": -1.76, "BEEF-vdW": -1.72}, "work_function_of_the_clean_slab_eV": {"rev-vdW-DF2": 4.81, "r²SCAN+rVV10": 4.65, "optB88-vdW": 4.83, "BEEF-vdW": 4.73}, "tilt_of_each_tail_degrees": [41, 29], "thickness_Å": 6.5, "gauche_bonds_within_the_cell's_tails": 0, "each_molecule's_bonds_to_the_face_Å": ["none", "N–Cu 2.10"], "packings_relaxed_with_the_potential": 80, "DFT's_other_packings_above_it_eV_per_molecule": [0.02, 0.03], "notes_on_the_results": {"doubts": ["Not every molecule has a bond to the face, going by distances."]}}, {"molecules_per_nm²": 3.94, "area_per_molecule_Å²": 25.4, "molecules_in_the_cell": 1, "k_points": "8×9", "energy_of_the_equation_per_molecule_eV": {"rev-vdW-DF2": -0.96, "r²SCAN+rVV10": -1.12, "optB88-vdW": -1.11, "BEEF-vdW": -0.55}, "energy_per_area_in_rev-vdW-DF2_eV_per_nm²": -3.8, "change_of_work_function_eV": {"rev-vdW-DF2": -2.4, "r²SCAN+rVV10": -2.46, "optB88-vdW": -2.36, "BEEF-vdW": -2.35}, "work_function_of_the_clean_slab_eV": {"rev-vdW-DF2": 4.81, "r²SCAN+rVV10": 4.66, "optB88-vdW": 4.82, "BEEF-vdW": 4.73}, "tilt_of_each_tail_degrees": [56], "thickness_Å": 5.3, "gauche_bonds_within_the_cell's_tails": 0, "each_molecule's_bonds_to_the_face_Å": ["N–Cu 2.11"], "packings_relaxed_with_the_potential": 61, "DFT's_other_packings_above_it_eV_per_molecule": [0.0, 0.01]}], "between_the_densities": {"molecules_per_nm²_with_the_lowest_energy_per_molecule": {"rev-vdW-DF2": 3.94, "r²SCAN+rVV10": 3.94, "optB88-vdW": 3.94, "BEEF-vdW": 4.51}, "one_density_is_within_0.05_eV_of_the_lowest_in_every_method": false, "energy_of_each_added_molecule_eV": {"from 3.94 to 4.51 per nm²": {"rev-vdW-DF2": -0.7, "r²SCAN+rVV10": -0.3, "optB88-vdW": -1.0, "BEEF-vdW": -1.6}, "from 4.51 to 5.26 per nm²": {"rev-vdW-DF2": -0.8, "r²SCAN+rVV10": -1.0, "optB88-vdW": -1.0, "BEEF-vdW": 0.0}}, "note": "An added molecule's energy is a small difference between two layers, which magnifies their errors several times."}, "structure_of_one_layer": {"molecules_per_nm²": 3.94, "cell_Å": [[2.518, 5.035, 0.0], [-5.035, 0.0, 0.0], [0.0, 0.0, 30.0]], "atoms_Å": ["Cu -1.26 1.26 1.00 held", "Cu 0.00 2.52 2.78 held", "Cu 1.24 3.77 4.64", "Cu 0.00 -0.04 6.40", "Cu -1.26 3.78 1.00 held", "Cu -2.52 0.00 2.78 held", "Cu -1.25 1.27 4.64", "Cu 0.02 2.55 6.58", "Cu -3.78 1.26 1.00 held", "Cu -2.52 2.52 2.78 held", "Cu -1.24 3.77 4.64", "Cu -2.52 0.04 6.43", "Cu 1.26 3.78 1.00 held", "Cu 0.00 0.00 2.78 held", "Cu -3.79 1.27 4.64", "Cu -2.52 2.52 6.40", "N -0.17 2.18 8.65", "C -0.31 3.27 9.64", "C 1.05 3.77 10.09", "C 0.93 4.91 11.10", "C 2.27 5.32 11.71", "H -1.02 1.59 8.61", "H 0.61 1.55 8.89", "H -0.90 2.93 10.52", "H -0.88 4.08 9.15", "H 1.61 2.93 10.56", "H 1.63 4.09 9.20", "H 0.23 4.62 11.91", "H 0.46 5.79 10.60", "H 2.71 4.48 12.28", "H 2.99 5.60 10.93", "H 2.17 6.18 12.40"]}, "run_times": ["rev-vdW-DF2 relaxation of a molecule in VASP, with the learned potential PET-MAD-S choosing the steps, 2 runs (16 atoms): 189 to 276 s each on 32 vCPUs (AMD EPYC).", "single points of a molecule in VASP, in rev-vdW-DF2, optB88-vdW, BEEF-vdW (16 atoms): 224 s on 32 vCPUs (AMD EPYC).", "single points of a molecule in VASP, in r²SCAN+rVV10 (16 atoms): 197 s on 32 vCPUs (Intel Xeon).", "search over packings with the learned potential PET-MAD-S and D3, 2 runs (56 to 60 atoms): 280 to 381 s each on 32 vCPUs (AMD EPYC).", "rev-vdW-DF2 relaxation in VASP, with the learned potential PET-MAD-S choosing the steps, 7 runs (56 to 60 atoms): 709 to 1,342 s each on 32 vCPUs (AMD EPYC, Intel Xeon).", "rev-vdW-DF2 relaxation in VASP, with the learned potential PET-MAD-S choosing the steps, 12 runs (16 to 32 atoms): 457 to 1,022 s each on 16 vCPUs (AMD EPYC, Intel Xeon).", "single points in VASP, in rev-vdW-DF2, optB88-vdW, BEEF-vdW, 4 runs (56 to 60 atoms): 1,371 to 1,998 s each on 32 vCPUs (AMD EPYC, Intel Xeon).", "single points in VASP, in rev-vdW-DF2, optB88-vdW, BEEF-vdW, 8 runs (16 to 32 atoms): 1,008 to 2,048 s each on 16 vCPUs (AMD EPYC).", "single points in VASP, in r²SCAN+rVV10, 6 runs (16 to 60 atoms): 610 to 2,195 s each on 32 vCPUs (AMD EPYC, Intel Xeon).", "single points in VASP, in rev-vdW-DF2, with spin, 2 runs (56 to 60 atoms): 550 to 657 s each on 32 vCPUs (AMD EPYC).", "search over packings with the learned potential PET-MAD-S and D3 (32 atoms): 131 s on 16 vCPUs (Intel Xeon).", "single points in VASP, in rev-vdW-DF2, with spin (32 atoms): 622 s on 16 vCPUs (AMD EPYC)."]}